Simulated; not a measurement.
{"formula": "Ta2V3Ir", "space_group": "P6_3/mmc", "property": "orbital make-up of the electronic states", "method": {"name": "r²SCAN, with Löwdin's projections of the states", "program": "our DFT code", "known_error": "In our tests on 61 crystals, our DFT code and VASP agreed within 0.05 eV on a centre and 1 point on a share nine times in ten, but another choice of orbitals often changes a share by 10 to 60% of itself, and typically moves a centre by 0.1 eV, or by 0.3 for an early metal's d and 0.7 for a metal's p."}, "notes": ["Our DFT code projects the states on free atoms' orbitals, made orthogonal by Löwdin's method, and our own script averages over energy, so counts and shares are approximate.", "A shell's centre is the mean energy of the middle 80% of its filled states, over all its element's atoms, and its marks are the means around their 10% and 90% points. Its count includes its share of the bonds, so a formally empty shell has one too.", "Energies are from the Fermi level, and states are counted down to −12 eV, or −17 for Ta 5d and V 3d. A shell may have gaps between its marks, so its centre is a mean and needn't be a level. Weight in a distant band can pull a mark far out, and the centre too.", "Densities of states are of both spins, and are converged to about 5%, except beside narrow peaks and in dips. Those at the Fermi level are averaged over about 0.1 eV, so beside a steep edge they take in its tail.", "The rest of the states lies in shells that aren't named, such as most elements' outer s, or in no orbital, as between the atoms. Most metals' empty p shells aren't projected on, so their neighbours' counts and shares take in part of that weight.", "These states are calculated without spin–orbit coupling, which would split Ir 5d and Ta 5d."], "values": {"filled_shells": {"Ta 5d": {"electrons_per_atom": 4.0, "centre_eV": -2.26, "lower_mark_eV": -4.8, "upper_mark_eV": -0.7}, "V 3d": {"electrons_per_atom": 4.0, "centre_eV": -1.85, "lower_mark_eV": -4.4, "upper_mark_eV": -0.5}, "Ir 5d": {"electrons_per_atom": 7.8, "centre_eV": -4.09, "lower_mark_eV": -5.2, "upper_mark_eV": -1.9}}, "states_at_the_fermi_level_per_eV_per_atom": 0.82, "mean_states_per_eV_per_atom_in_ranges_from_the_fermi_level": {"−1.5 to 0 eV": 0.98, "−0.3 to 0 eV": 0.78, "0 to 0.3 eV": 0.8, "0 to 1.5 eV": 0.91}, "shares_at_the_fermi_level_percent": {"V 3d": 54, "Ta 5d": 27, "Ir 5d": 13, "the rest": 7}, "states_at_the_fermi_level_per_eV_per_atom_of_its_element": {"Ta 5d": 0.66, "V 3d": 0.89, "Ir 5d": 0.63}}, "structure": {"cell": {"a": 4.989, "c": 8.375}, "sites": [["Ta", "4f", "1/3", "2/3", 0.0572], ["V", "6h", 0.828, 0.656, 0.25], ["Ir", "2a", 0, 0, 0]], "relaxed_in": "r²SCAN", "starting_structure": "a guess, made by putting other elements into another crystal's structure, and relaxing or resizing it with learned potentials"}, "ground_state": {"method": "r²SCAN", "program": "our DFT code", "energy_above_hull_meV_per_atom": 0, "magnetic_order": "none"}, "notes_on_the_results": {"notes": ["Within 1.5 eV of the Fermi level the density of states, per eV and atom and averaged over about 0.1 eV, is highest (1.90) at the lower end of that range. Within 1.5 eV of the Fermi level it is lowest (0.33) at +1.30 eV."]}, "run_times": {"this_property": ["Our DFT code, r²SCAN single point with density of states (12 atoms, 320 k-points, 1,800-point k-mesh for the density of states): 17 s on 16 vCPUs (AMD EPYC)."]}}